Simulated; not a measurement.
{"material": "R-3 ZnPdF₆(01-12) on F-43m BN(110)", "family": "junctions of semiconductors and insulators", "design": {"substrate": "BN F-43m", "film": "ZnPdF6", "fit": 1}, "method": "One abrupt interface between two stoichiometric slabs in vacuum, at 0 K, with the film strained to the substrate. Indices are on the axes of each space group's standard setting. Each crystal was relaxed beforehand in r²SCAN+rVV10 in VASP. The learned potential PET-MAD ranked its faces and endings, and with D3 chose the arrangement, and but for magnetic metals and some other magnets set the film's thinning and inner displacements and each slab's far face, which DFT holds as they are. r²SCAN+rVV10 in our DFT code (PAW, 480 eV, dipole correction) relaxed up to 6 Å on each side of the interface, and the same atoms of each slab alone, for up to three pairs of endings. The values are those of the pair with the highest work of separation less the cost of its two cuts, which is the potential's less what the bare slabs gain in DFT. Band edges are those of the unstrained bulk crystals in HSE06, plus any spin–orbit shift from r²SCAN in VASP, lined up by the atoms' potentials in each slab's middle, and followed to the interface along any field there.", "check_against_measurements": {"summary": "The valence offsets were compared with published measurements on 103 pairs, whatever face was measured, and the conduction offsets on 40, many of them derived from measured gaps. They were 0.91 and 0.93 eV off (root mean square). Half of the valence offsets were within 0.38 eV, but 19 missed by over 1 eV, and the worst by 3.9 eV. Sorted afterwards, those with a face that is said to be made neutral by a partly filled plane, or with a warning of a field, did no better than predicting no change, and those with a gap of over 6 eV were about 1.2 eV off. The work and the dipole are unchecked. About a fifth of the library was added after this comparison: most of its magnets, ordered alloys and semimetals, every crystal of over 24 atoms, and those with Pr, Nd or a noble gas.", "properties": {"valence offset": {"bar": "missed, with a mean error in a change of 0.92 eV, against a bar of 0.35 and 1.76 for predicting no change", "least_change_taken_as_resolved": "0.95 eV"}, "conduction offset": {"bar": "missed, with a mean error in a change of 0.70 eV, against a bar of 0.35 and 1.42 for predicting no change", "least_change_taken_as_resolved": "0.95 eV"}}}, "known_limit": "Our DFT code often warns that a k-mesh, which is shifted off Γ, lacks the crystal's symmetry. For 107 bulk crystals with that warning, the HSE06 gaps were within 0.1 eV of VASP's. Its effect on the slabs is untested.", "warnings": ["Nothing tests how far the two crystals would react in time, or whether this interface could be grown. Other faces, endings or oxygen contents can give very different values."], "caution": "Some of these results are doubtful; see the notes after them.", "substrate": {"formula": "BN", "space_group": "F-43m", "lattice_lengths_A": [3.611, 3.611, 3.611], "face": "(110)", "cells_in_the_ending": 1, "outer_planes_before_relaxing": "BN, BN at 1.3 Å, BN at 2.6 Å", "on_the_relaxed_bare_face": "each element's outermost atom lies at a depth of 0.0 Å for N and 0.2 Å for B", "hse06_gap_eV": 5.79, "r2scan_rvv10_gap_without_spin_orbit_coupling_eV": 4.96, "spin_orbit_coupling_included": false, "bare_ionisation_energy_eV": 7.95, "bare_electron_affinity_eV": 2.16}, "film": {"formula": "ZnPdF6", "space_group": "R-3", "lattice_lengths_A": [4.864, 4.864, 13.649], "face": "(01-12)", "cells_in_the_ending": 1, "outer_planes_before_relaxing": "F, F₂ at 1.2 Å, ZnPd at 1.7 Å, F₂ at 2.3 Å (the cut goes through a plane of F₂, and leaves it partly filled, with F)", "on_the_relaxed_bare_face": "each element's outermost atom lies at a depth of 0.0 Å for F, 1.7 Å for Pd and 1.9 Å for Zn", "note": "The lattice lengths are the unstrained crystal's, and the bare levels the strained film's.", "hse06_gap_eV": 3.9, "r2scan_rvv10_gap_without_spin_orbit_coupling_eV": 2.19, "spin_orbit_coupling_included": true, "bare_ionisation_energy_eV": 10.92, "bare_electron_affinity_eV": 7.02}, "fit": "2 cells of ZnPdF₆(01-12) on 6 of BN(110), with [2-1-10] along [1-10], in 55.3 Å² and 228 atoms; the film is strained by +5.0% and +1.3% in the plane and −0.6% along its normal", "values": {"valence_offset_eV": -2.01, "conduction_offset_eV": -3.9, "work_of_separation_J_per_m2": 1.54, "shortest_distance_across_A": 1.41, "interface_dipole_eV": 0.96, "alignment": "staggered (type II), with the lower conduction edge in ZnPdF₆ and the higher valence edge in BN"}, "standard_errors": {}, "definitions": {"valence_offset_eV": "The film's valence edge less the substrate's.", "conduction_offset_eV": "The film's conduction edge less the substrate's.", "work_of_separation_J_per_m2": "The energy to part the interface into two relaxed slabs, with the film still strained.", "shortest_distance_across_A": "The shortest distance between an atom of the substrate and one of the film.", "interface_dipole_eV": "How far joining raises the film's levels against the substrate's, from where a common vacuum level puts them."}, "search": ["the learned potential PET-MAD, with D3's dispersion, relaxed 32 placings, and has a work of separation of 1.90 J/m² for this one", "BN ends, before relaxing and in one cell of its face, in BN, BN at 1.3 Å, BN at 2.6 Å", "ZnPdF₆ ends, before relaxing and in one cell of its face, in F, F₂ at 1.2 Å, ZnPd at 1.7 Å, F₂ at 2.3 Å (the cut goes through a plane of F₂, and leaves it partly filled, with F)"], "other_endings": [], "bonding": "shortest distance across 1.41 Å (F–B, the film's atom first); contacts within 1.17 times their covalent radii and 0.7 Å of both atoms' shortest: F–B 9.0 per nm² at 1.41–1.49 Å, Pd–N 1.8 per nm² at 2.04 Å, Zn–N 1.8 per nm² at 2.13 Å", "structure": {"cell_A": [[5.106, 0.0, 0.0], [0.0, 10.832, 0.0], [0.0, 0.0, 48.0]], "symbols": "B N B N B N B N B N B N B N B N B N B N B N B N B N B N B N B N B N B N B N B N B N B N B N B N B N B N B N B N B N B N B N B N B N B N B N B N B N B N B N B N B N B N B N B N B N B N B N B N B N B N B N B N B N B N B N B N B N B N B N B N B N B N B N B N B N B N F F F Zn Pd F F F F F F Zn Pd F F F F F F Zn Pd F F F F F F Zn Pd F F F F F F Zn Pd F F F F F F Zn Pd F F F F F F Zn Pd F F F F F F Zn Pd F F F F F F Zn Pd F F F F F F Zn Pd F F F F F F Zn Pd F F F F F F Zn Pd F F F", "substrate_atoms": 132, "positions_from_the_learned_potential_A": [[5.11, 3.42, 6.8], [1.28, 2.76, 6.59], [1.28, 1.8, 7.81], [5.11, 0.92, 7.83], [0.0, 10.83, 9.15], [1.28, 2.71, 9.13], [1.28, 1.81, 10.4], [0.0, 0.9, 10.4], [0.0, 3.61, 11.68], [1.28, 2.71, 11.68], [1.28, 1.81, 12.95], [0.0, 0.9, 12.95], [0.0, 0.0, 14.23], [1.28, 2.71, 14.23], [1.28, 1.81, 15.51], [0.0, 0.9, 15.51], [0.0, 0.0, 16.79], [1.27, 2.7, 16.81], [1.27, 1.75, 18.14], [5.1, 0.89, 18.06], [0.0, 10.64, 19.35], [1.25, 2.72, 19.35], [5.11, 7.03, 6.8], [1.28, 6.38, 6.59], [1.28, 5.41, 7.81], [5.11, 4.53, 7.83], [0.0, 3.61, 9.15], [1.28, 6.32, 9.13], [1.28, 5.42, 10.4], [0.0, 4.51, 10.4], [0.0, 7.22, 11.68], [1.28, 6.32, 11.68], [1.28, 5.42, 12.95], [0.0, 4.51, 12.95], [0.0, 3.61, 14.23], [1.28, 6.32, 14.23], [1.28, 5.42, 15.51], [0.0, 4.51, 15.51], [5.1, 3.61, 16.81], [1.27, 6.31, 16.75], [1.26, 5.41, 18.11], [5.09, 4.52, 18.08], [5.05, 3.54, 19.39], [1.28, 6.4, 19.23], [5.11, 10.64, 6.8], [1.28, 9.99, 6.59], [1.28, 9.02, 7.81], [5.11, 8.14, 7.83], [0.0, 7.22, 9.15], [1.28, 9.93, 9.13], [1.28, 9.03, 10.4], [0.0, 8.12, 10.4], [0.0, 10.83, 11.68], [1.28, 9.93, 11.68], [1.28, 9.03, 12.95], [0.0, 8.12, 12.95], [0.0, 7.22, 14.23], [1.28, 9.93, 14.23], [1.28, 9.03, 15.51], [0.0, 8.12, 15.51], [5.1, 7.21, 16.77], [1.27, 9.92, 16.76], [1.27, 8.99, 18.08], [5.09, 8.12, 18.01], [0.0, 7.16, 19.26], [1.29, 9.92, 19.2], [2.55, 3.42, 6.8], [3.83, 2.76, 6.59], [3.83, 1.8, 7.81], [2.55, 0.92, 7.83], [2.55, 10.83, 9.15], [3.83, 2.71, 9.13], [3.83, 1.81, 10.4], [2.55, 0.9, 10.4], [2.55, 3.61, 11.68], [3.83, 2.71, 11.68], [3.83, 1.81, 12.95], [2.55, 0.9, 12.95], [2.55, 0.0, 14.23], [3.83, 2.71, 14.23], [3.83, 1.81, 15.51], [2.55, 0.9, 15.51], [2.54, 10.83, 16.8], [3.82, 2.7, 16.78], [3.82, 1.77, 18.14], [2.55, 0.9, 18.07], [2.57, 10.64, 19.39], [3.81, 2.74, 19.24], [2.55, 7.03, 6.8], [3.83, 6.38, 6.59], [3.83, 5.41, 7.81], [2.55, 4.53, 7.83], [2.55, 3.61, 9.15], [3.83, 6.32, 9.13], [3.83, 5.42, 10.4], [2.55, 4.51, 10.4], [2.55, 7.22, 11.68], [3.83, 6.32, 11.68], [3.83, 5.42, 12.95], [2.55, 4.51, 12.95], [2.55, 3.61, 14.23], [3.83, 6.32, 14.23], [3.83, 5.42, 15.51], [2.55, 4.51, 15.51], [2.55, 3.61, 16.8], [3.83, 6.3, 16.77], [3.82, 5.4, 18.11], [2.54, 4.52, 18.08], [2.56, 3.53, 19.33], [3.81, 6.36, 19.33], [2.55, 10.64, 6.8], [3.83, 9.99, 6.59], [3.83, 9.02, 7.81], [2.55, 8.14, 7.83], [2.55, 7.22, 9.15], [3.83, 9.93, 9.13], [3.83, 9.03, 10.4], [2.55, 8.12, 10.4], [2.55, 10.83, 11.68], [3.83, 9.93, 11.68], [3.83, 9.03, 12.95], [2.55, 8.12, 12.95], [2.55, 7.22, 14.23], [3.83, 9.93, 14.23], [3.83, 9.03, 15.51], [2.55, 8.12, 15.51], [2.55, 7.2, 16.76], [3.83, 9.93, 16.75], [3.82, 9.0, 18.06], [2.56, 8.11, 18.03], [2.55, 7.05, 19.1], [3.83, 9.9, 19.2], [4.42, 2.71, 41.41], [2.26, 1.78, 40.14], [2.8, 4.47, 40.15], [1.31, 0.18, 39.48], [3.8, 2.87, 39.67], [4.77, 1.25, 39.21], [0.23, 3.96, 39.24], [3.13, 3.04, 37.82], [2.08, 0.31, 37.69], [4.84, 4.93, 36.51], [0.39, 2.16, 36.49], [3.83, 3.24, 35.99], [1.29, 0.53, 35.96], [2.17, 4.31, 35.45], [2.86, 1.53, 35.44], [0.53, 0.77, 34.21], [4.6, 3.47, 34.15], [2.27, 2.7, 32.94], [2.96, 10.76, 32.92], [1.28, 1.0, 32.4], [3.84, 3.71, 32.4], [4.72, 2.07, 31.88], [0.31, 4.7, 31.87], [3.08, 3.94, 30.65], [2.05, 1.23, 30.59], [4.83, 0.46, 29.37], [0.4, 3.11, 29.35], [3.84, 4.17, 28.84], [1.29, 1.47, 28.84], [2.17, 10.66, 28.32], [2.86, 2.46, 28.31], [0.53, 1.7, 27.09], [4.6, 4.4, 27.03], [2.27, 3.63, 25.81], [2.96, 0.87, 25.79], [1.34, 1.96, 25.24], [3.87, 4.63, 25.25], [4.78, 2.99, 24.78], [0.17, 0.34, 24.57], [3.29, 4.76, 23.37], [1.97, 1.89, 23.29], [4.61, 2.23, 22.18], [5.09, 4.35, 20.58], [3.67, 5.6, 21.55], [1.49, 2.27, 21.38], [2.64, 0.49, 20.67], [2.53, 4.25, 20.58], [5.1, 0.57, 20.53], [4.42, 8.13, 41.41], [2.26, 7.19, 40.14], [2.8, 9.88, 40.15], [1.31, 5.6, 39.48], [3.8, 8.28, 39.67], [4.77, 6.66, 39.21], [0.23, 9.38, 39.24], [3.13, 8.45, 37.82], [2.08, 5.73, 37.69], [4.84, 10.35, 36.51], [0.39, 7.58, 36.49], [3.83, 8.65, 35.99], [1.29, 5.95, 35.96], [2.17, 9.72, 35.45], [2.86, 6.94, 35.44], [0.53, 6.18, 34.21], [4.6, 8.89, 34.15], [2.27, 8.12, 32.94], [2.96, 5.35, 32.92], [1.28, 6.41, 32.4], [3.84, 9.12, 32.4], [4.72, 7.48, 31.88], [0.31, 10.12, 31.87], [3.08, 9.36, 30.65], [2.05, 6.64, 30.59], [4.83, 5.88, 29.37], [0.4, 8.52, 29.35], [3.84, 9.59, 28.84], [1.29, 6.88, 28.84], [2.17, 5.24, 28.32], [2.86, 7.88, 28.31], [0.53, 7.12, 27.09], [4.6, 9.82, 27.03], [2.27, 9.05, 25.81], [2.96, 6.28, 25.79], [1.29, 7.3, 25.36], [3.82, 10.06, 25.29], [4.77, 8.46, 24.8], [0.34, 5.61, 24.73], [3.03, 10.2, 23.51], [2.07, 7.72, 23.64], [4.52, 6.98, 22.63], [0.48, 9.68, 22.34], [4.26, 0.37, 22.45], [1.06, 7.85, 22.06], [1.71, 6.09, 21.81], [2.61, 8.48, 21.18], [5.08, 8.05, 20.42]], "relaxed_positions_A": [[5.11, 3.42, 6.8], [1.28, 2.76, 6.59], [1.28, 1.8, 7.81], [5.11, 0.92, 7.83], [0.0, 10.83, 9.15], [1.28, 2.71, 9.13], [1.28, 1.81, 10.4], [0.0, 0.9, 10.4], [0.0, 3.61, 11.68], [1.28, 2.71, 11.68], [1.28, 1.81, 12.95], [0.0, 0.9, 12.95], [0.0, 0.0, 14.23], [1.28, 2.71, 14.23], [1.28, 1.81, 15.51], [0.0, 0.9, 15.51], [0.0, 0.01, 16.78], [1.28, 2.7, 16.82], [1.28, 1.77, 18.15], [5.11, 0.9, 18.07], [0.0, 10.68, 19.36], [1.27, 2.75, 19.37], [5.11, 7.03, 6.8], [1.28, 6.38, 6.59], [1.28, 5.41, 7.81], [5.11, 4.53, 7.83], [0.0, 3.61, 9.15], [1.28, 6.32, 9.13], [1.28, 5.42, 10.4], [0.0, 4.51, 10.4], [0.0, 7.22, 11.68], [1.28, 6.32, 11.68], [1.28, 5.42, 12.95], [0.0, 4.51, 12.95], [0.0, 3.61, 14.23], [1.28, 6.32, 14.23], [1.28, 5.42, 15.51], [0.0, 4.51, 15.51], [5.11, 3.61, 16.82], [1.28, 6.31, 16.76], [1.27, 5.42, 18.11], [5.1, 4.53, 18.1], [5.07, 3.56, 19.4], [1.28, 6.41, 19.26], [5.11, 10.64, 6.8], [1.28, 9.99, 6.59], [1.28, 9.02, 7.81], [5.11, 8.14, 7.83], [0.0, 7.22, 9.15], [1.28, 9.93, 9.13], [1.28, 9.03, 10.4], [0.0, 8.12, 10.4], [0.0, 10.83, 11.68], [1.28, 9.93, 11.68], [1.28, 9.03, 12.95], [0.0, 8.12, 12.95], [0.0, 7.22, 14.23], [1.28, 9.93, 14.23], [1.28, 9.03, 15.51], [0.0, 8.12, 15.51], [5.11, 7.21, 16.77], [1.28, 9.94, 16.75], [1.28, 9.03, 18.04], [5.11, 8.13, 18.02], [0.01, 7.19, 19.25], [1.28, 9.95, 19.21], [2.55, 3.42, 6.8], [3.83, 2.76, 6.59], [3.83, 1.8, 7.81], [2.55, 0.92, 7.83], [2.55, 10.83, 9.15], [3.83, 2.71, 9.13], [3.83, 1.81, 10.4], [2.55, 0.9, 10.4], [2.55, 3.61, 11.68], [3.83, 2.71, 11.68], [3.83, 1.81, 12.95], [2.55, 0.9, 12.95], [2.55, 0.0, 14.23], [3.83, 2.71, 14.23], [3.83, 1.81, 15.51], [2.55, 0.9, 15.51], [2.55, 10.84, 16.79], [3.83, 2.71, 16.78], [3.83, 1.79, 18.13], [2.55, 0.9, 18.09], [2.57, 10.64, 19.44], [3.82, 2.75, 19.27], [2.55, 7.03, 6.8], [3.83, 6.38, 6.59], [3.83, 5.41, 7.81], [2.55, 4.53, 7.83], [2.55, 3.61, 9.15], [3.83, 6.32, 9.13], [3.83, 5.42, 10.4], [2.55, 4.51, 10.4], [2.55, 7.22, 11.68], [3.83, 6.32, 11.68], [3.83, 5.42, 12.95], [2.55, 4.51, 12.95], [2.55, 3.61, 14.23], [3.83, 6.32, 14.23], [3.83, 5.42, 15.51], [2.55, 4.51, 15.51], [2.55, 3.61, 16.8], [3.83, 6.31, 16.79], [3.83, 5.41, 18.12], [2.55, 4.53, 18.08], [2.58, 3.56, 19.33], [3.82, 6.39, 19.36], [2.55, 10.64, 6.8], [3.83, 9.99, 6.59], [3.83, 9.02, 7.81], [2.55, 8.14, 7.83], [2.55, 7.22, 9.15], [3.83, 9.93, 9.13], [3.83, 9.03, 10.4], [2.55, 8.12, 10.4], [2.55, 10.83, 11.68], [3.83, 9.93, 11.68], [3.83, 9.03, 12.95], [2.55, 8.12, 12.95], [2.55, 7.22, 14.23], [3.83, 9.93, 14.23], [3.83, 9.03, 15.51], [2.55, 8.12, 15.51], [2.55, 7.21, 16.76], [3.83, 9.94, 16.75], [3.84, 9.02, 18.04], [2.56, 8.14, 18.04], [2.55, 7.09, 19.11], [3.83, 9.93, 19.21], [4.48, 2.75, 41.43], [2.31, 1.81, 40.15], [2.86, 4.5, 40.16], [1.37, 0.21, 39.49], [3.85, 2.9, 39.69], [4.83, 1.28, 39.22], [0.29, 4.0, 39.25], [3.18, 3.07, 37.83], [2.13, 0.34, 37.71], [4.9, 4.96, 36.52], [0.45, 2.19, 36.51], [3.88, 3.27, 36.0], [1.34, 0.57, 35.97], [2.22, 4.34, 35.46], [2.91, 1.56, 35.45], [0.58, 0.8, 34.22], [4.66, 3.5, 34.16], [2.33, 2.73, 32.95], [3.01, 10.8, 32.93], [1.34, 1.03, 32.41], [3.89, 3.74, 32.41], [4.77, 2.1, 31.89], [0.36, 4.74, 31.89], [3.14, 3.97, 30.66], [2.1, 1.26, 30.6], [4.88, 0.49, 29.38], [0.46, 3.14, 29.36], [3.89, 4.21, 28.85], [1.34, 1.5, 28.85], [2.22, 10.69, 28.33], [2.91, 2.49, 28.32], [0.58, 1.73, 27.1], [4.66, 4.43, 27.04], [2.33, 3.67, 25.82], [3.01, 0.9, 25.8], [1.4, 2.02, 25.21], [3.91, 4.66, 25.26], [4.81, 3.04, 24.8], [0.24, 0.34, 24.64], [3.29, 4.81, 23.45], [1.95, 1.93, 23.32], [4.57, 2.29, 22.25], [5.1, 4.35, 20.61], [3.7, 5.77, 21.39], [1.55, 2.32, 21.35], [2.61, 0.46, 20.71], [2.57, 4.29, 20.59], [5.09, 0.6, 20.54], [4.48, 8.16, 41.43], [2.31, 7.22, 40.15], [2.86, 9.92, 40.16], [1.37, 5.63, 39.49], [3.85, 8.31, 39.69], [4.83, 6.7, 39.22], [0.29, 9.41, 39.25], [3.18, 8.48, 37.83], [2.13, 5.76, 37.71], [4.9, 10.38, 36.52], [0.45, 7.61, 36.51], [3.88, 8.69, 36.0], [1.34, 5.98, 35.97], [2.22, 9.76, 35.46], [2.91, 6.98, 35.45], [0.58, 6.22, 34.22], [4.66, 8.92, 34.16], [2.33, 8.15, 32.95], [3.01, 5.38, 32.93], [1.34, 6.45, 32.41], [3.89, 9.16, 32.41], [4.77, 7.51, 31.89], [0.36, 10.15, 31.89], [3.14, 9.39, 30.66], [2.1, 6.68, 30.6], [4.88, 5.91, 29.38], [0.46, 8.56, 29.36], [3.89, 9.62, 28.85], [1.34, 6.91, 28.85], [2.22, 5.27, 28.33], [2.91, 7.91, 28.32], [0.58, 7.15, 27.1], [4.66, 9.85, 27.04], [2.33, 9.08, 25.82], [3.01, 6.31, 25.8], [1.34, 7.32, 25.35], [3.87, 10.08, 25.31], [4.8, 8.46, 24.83], [0.39, 5.64, 24.78], [3.15, 10.29, 23.53], [2.13, 7.79, 23.66], [4.54, 7.0, 22.66], [0.51, 9.72, 22.39], [4.44, 0.48, 22.52], [1.09, 7.88, 22.05], [1.73, 6.11, 21.87], [2.65, 8.48, 21.11], [5.09, 8.11, 20.42]], "largest_force_eV_per_A": 0.157}, "notes_on_the_results": {"warnings": ["ZnPdF₆'s bare levels, and so the dipole, are those of its partly filled plane, and may be far from a real surface's. So may the line-up, where the crystals hardly bond.", "The joined cell has next to no gap in r²SCAN, so the offsets depend on how the states there are filled.", "The joined cell has rearranged, moving an atom of F in ZnPdF₆ by 2.2 Å, and another search could end elsewhere.", "The crystals have begun to react or mix, and the values include that. These atoms have lost at least half of their shortest bonds to their own crystal, and are bonded to the other: 1 F of ZnPdF₆ (from Pd to B) and 1 F of ZnPdF₆ (from Zn to B)."]}, "run_times": ["structure search with the learned potential PET-MAD and D3 (228 atoms): 825 s on 16 vCPUs (AMD EPYC).", "r²SCAN+rVV10 potentials and edges of a bulk crystal in our DFT code, 2 runs (2 to 8 atoms): 5 to 8 s each on 16 vCPUs (AMD EPYC).", "HSE06 band edges of a bulk crystal in our DFT code, 2 runs (2 to 8 atoms): 6 to 15 s each on 16 vCPUs (AMD EPYC).", "r²SCAN+rVV10 relaxation of a slab in our DFT code, 3 runs (96 to 228 atoms): 85 to 1,214 s each on 16 vCPUs (AMD EPYC, Intel Xeon).", "r²SCAN+rVV10 single point of a slab in our DFT code, 3 runs (96 to 228 atoms): 44 to 183 s each on 16 vCPUs (AMD EPYC, Intel Xeon)."]}